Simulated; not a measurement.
{"formula": "Y6OsBr10", "space_group": "P-1", "property": "Bader charges", "method": {"name": "r²SCAN+rVV10, with Bader's analysis of the density", "program": "our DFT code", "known_error": "In our tests on over 100 crystals, our DFT code's and VASP's mean charges of an element differed by 0.01 e in the median, and by about 0.3 e at most, in perchlorates, where our DFT code's match a calculation with all the electrons."}, "notes": ["Sites are numbered by element in the order of the structure's list, and are given only where an element's atoms differ by 0.05 e or more.", "A Bader charge is not an oxidation state: in a salt it's usually smaller, and in an alloy it also counts how the atoms share the space.", "Our own script averages the atoms' charges, and gives any maximum of the density on a bond between two like atoms of a non-metal or metalloid to those atoms.", "The values leave out spin–orbit coupling."], "caution": "The crystal's structure or ground state is in some doubt; see the notes after the results.", "structure": {"cell": {"a": 7.271, "b": 8.917, "c": 9.176, "alpha": 108.73, "beta": 97.29, "gamma": 105.91}, "sites": [["Y", "2i", 0.0257, 0.7087, 0.9113], ["Y", "2i", 0.1257, 0.0457, 0.7433], ["Y", "2i", 0.3788, 0.1476, 0.1871], ["Os", "1a", 0, 0, 0], ["Br", "2i", 0.0903, 0.372, 0.8229], ["Br", "2i", 0.1962, 0.73, 0.642], ["Br", "2i", 0.267, 0.0876, 0.4639], ["Br", "2i", 0.3636, 0.4702, 0.2792], ["Br", "2i", 0.4452, 0.8176, 0.087]], "relaxed_in": "r²SCAN+rVV10", "starting_structure": "a guess, made by putting other elements into another crystal's structure, and relaxing or resizing it with learned potentials"}, "values": {"mean_charges_e": {"Y": 1.78, "Os": -3.04, "Br": -0.76}, "charges_of_unlike_sites_e": {"Y1": 1.68, "Y2": 1.82, "Y3": 1.83, "Br1": -0.77, "Br2": -0.76, "Br3": -0.78, "Br4": -0.72, "Br5": -0.8}, "mean_basin_volumes_Å3": {"Y": 16.2, "Os": 37.8, "Br": 38.7}}, "ground_state": {"method": "r²SCAN+rVV10", "program": "our DFT code", "energy_above_hull_meV_per_atom": 3, "magnetic_order": "none"}, "notes_on_the_results": {"notes": ["The remaining notes are on the crystal's structure and ground state.", "In r²SCAN+rVV10, a gap as narrow as this crystal's is often half the real one, or less."]}, "run_times": {"this_property": ["Our DFT code, r²SCAN+rVV10 single point with Bader charges (17 atoms, 80 k-points): 16 s on 16 vCPUs (AMD EPYC)."]}}